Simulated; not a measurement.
{"series": "Adsorption of the compounds MF3 on a free monolayer of MoS₂, with one top S in 16 missing", "what_changes": "the central atom M", "about": "These values are gathered from the members' own records, and the series may have further members that aren't given here. A pair of members is compared in the methods that have both. The methods disagree on it if two put it in opposite orders, each by more than any stated margin, and it's otherwise too close to tell if one is within that margin. Signs are counted likewise. A percentage is null where the mean size is within the margin. Agreement between methods doesn't show that they're right.", "quantities": [{"quantity": "adsorption energy, in eV", "methods_and_checks": ["Plane-wave PAW DFT, with one adsorbate in a periodic slab's cell. A learned potential proposed the poses, r²SCAN+rVV10 relaxed the best, and the other functionals took its lowest structure, which they relaxed again on metals and left as it was elsewhere, so another form may be lower in them. Each value is for the lowest structure found in which the adsorbate stays whole, counted from the clean slab and the free adsorbate, and is negative for binding. A member that reacted in every start, or in effect in its lowest structure, is missing. Reactions weren't searched for and no barrier was calculated, so a member with no remark on a lower product may be only metastable too. Members can also differ in their cell, as each one's coverage shows, and unlike surfaces in their slab's thickness and in how fully they're ended."], "members": [{"member": "BF3", "note": "0.7 per nm²; no bond to the surface; its class is unchecked against measurements", "r²SCAN+rVV10": -0.26, "rev-vdW-DF2": -0.2, "RPBE-D3": -0.19, "HSE06-D3": -0.25, "ωB97M-V": -0.26}, {"member": "NF3", "note": "0.7 per nm²; no bond to the surface; the search also met a lower product of a reaction, at -2.09 eV in r²SCAN+rVV10; its class is unchecked against measurements", "r²SCAN+rVV10": -0.22, "rev-vdW-DF2": -0.18, "RPBE-D3": -0.14, "HSE06-D3": -0.2, "ωB97M-V": -0.25}, {"member": "ClF3", "note": "0.7 per nm²; no bond to the surface; the search also met a lower product of a reaction, at -4.12 eV in r²SCAN+rVV10; its class is unchecked against measurements", "r²SCAN+rVV10": -0.39, "rev-vdW-DF2": -0.41, "RPBE-D3": -0.34, "HSE06-D3": -0.32, "ωB97M-V": -0.21}], "agreement": {"margin": 0.05, "all methods": {"on_each_member's_sign": {"agree": 3, "disagree": 0}, "on_each_pair's_order": {"agree": 0, "disagree": 0, "too_close_to_tell": 3}}, "rev-vdW-DF2 against r²SCAN+rVV10": {"on_each_member's_sign": {"agree": 3, "disagree": 0}, "on_each_pair's_order": {"agree": 2, "disagree": 0, "too_close_to_tell": 1}, "mean_difference": 0.0267, "mean_absolute_difference_as_percent_of_the_mean_size": 13.8, "mean_absolute_difference_in_changes_between_members_as_percent_of_their_mean_size": 47.1}, "RPBE-D3 against r²SCAN+rVV10": {"on_each_member's_sign": {"agree": 3, "disagree": 0}, "on_each_pair's_order": {"agree": 2, "disagree": 0, "too_close_to_tell": 1}, "mean_difference": 0.0667, "mean_absolute_difference_as_percent_of_the_mean_size": 23.0, "mean_absolute_difference_in_changes_between_members_as_percent_of_their_mean_size": 17.6}, "HSE06-D3 against r²SCAN+rVV10": {"on_each_member's_sign": {"agree": 3, "disagree": 0}, "on_each_pair's_order": {"agree": 2, "disagree": 0, "too_close_to_tell": 1}, "mean_difference": 0.0333, "mean_absolute_difference_as_percent_of_the_mean_size": 11.5, "mean_absolute_difference_in_changes_between_members_as_percent_of_their_mean_size": 35.3}, "ωB97M-V against r²SCAN+rVV10": {"on_each_member's_sign": {"agree": 3, "disagree": 0}, "on_each_pair's_order": {"agree": 0, "disagree": 0, "too_close_to_tell": 3}, "mean_difference": 0.05, "mean_absolute_difference_as_percent_of_the_mean_size": 24.1, "mean_absolute_difference_in_changes_between_members_as_percent_of_their_mean_size": 123.5}}}]}